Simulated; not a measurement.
{"series": "MoSi2 (C11b) with any excess held in solution", "what_changes": "the composition", "about": "These values are gathered from the members' own records, and the series may have further members that aren't given here. A pair of members is compared in the methods that have both. The methods disagree on it if two put it in opposite orders, each by more than any stated margin, and it's otherwise too close to tell if one is within that margin. Signs are counted likewise. A percentage is null where the mean size is within the margin. Agreement between methods doesn't show that they're right.", "quantities": [{"quantity": "the activation energy for carrying Mo through the bulk, in the direction where it's least, in eV", "methods_and_checks": ["Plane-wave DFT, on the structures of each member's meta-GGA, which began from a learned potential's search. PBEsol and RPBE are single points. An activation energy is the slope of the net transport's Arrhenius plot at 300 °C, with dilute defects in equilibrium, and includes their formation. In a compound a tracer's can be lower. This method missed its lab check. The main method differed from the measured values of 12 energies of vacancies' formation and migration by 12% on average; 5 elements' activation energies of self-diffusion by 3% on average; 5 elements' diffusion coefficients at high temperatures by a factor of 6.9 on average (all too low); 7 tracers' activation energies in compounds by 27% on average (5 too high); and 4 tracers' diffusion coefficients in compounds by a factor of 110 on average (all too low). Those are in Al, Co, Cu, Mo, MoSi2, Ni2Si, Ni3Al, NiAl, TiAl and W, and we found no firm value for Ru, Rh or Ir. Only the compounds' tracers were outside our limits. Compounds were taken as exactly stoichiometric, though a slight excess of one element can move their energies by more than these misses."], "members": [{"member": "0.2 at.% more Si", "note": "For the Si antisite with a vacancy: The potential's search left paths untried or unsettled that might be lower. This crystal has few states at its Fermi level, so its defects' energies settle slowly with the cell. ", "r²SCAN": 4.4, "PBEsol": 4.17, "RPBE": 4.07}, {"member": "stoichiometric", "note": "For the Mo antisite with a vacancy: The potential's search left paths untried or unsettled that might be lower along c. The search found other magnetic states, lower by up to 0.16 eV in r²SCAN. Their energies are used, but their structures weren't relaxed again. r²SCAN tends to overstate metals' magnetism. For the divacancy: The potential's search left paths untried or unsettled that might be lower. The search found other magnetic states, lower by up to 0.14 eV in r²SCAN. Their energies are used, but their structures weren't relaxed again. r²SCAN tends to overstate metals' magnetism. One of its main hops, in some method, has a prefactor that is about a hundredfold or more from our hops' median. We haven't tested whether the harmonic approximation holds there, so what it carries may be far off. This crystal has few states at its Fermi level, so its defects' energies settle slowly with the cell. ", "r²SCAN": 6.97, "PBEsol": 6.73, "RPBE": 6.32}, {"member": "0.2 at.% more Mo", "note": "For the Mo antisite with a vacancy: The potential's search left paths untried or unsettled that might be lower along c. The search found other magnetic states, lower by up to 0.16 eV in r²SCAN. Their energies are used, but their structures weren't relaxed again. r²SCAN tends to overstate metals' magnetism. This crystal has few states at its Fermi level, so its defects' energies settle slowly with the cell. ", "r²SCAN": 1.27, "PBEsol": 1.25, "RPBE": 1.18}], "agreement": {"margin": 0.05, "all methods": {"on_each_member's_sign": {"agree": 3, "disagree": 0}, "on_each_pair's_order": {"agree": 3, "disagree": 0}}, "PBEsol against r²SCAN": {"on_each_member's_sign": {"agree": 3, "disagree": 0}, "on_each_pair's_order": {"agree": 3, "disagree": 0}, "mean_difference": -0.163, "mean_absolute_difference_as_percent_of_the_mean_size": 3.9, "mean_absolute_difference_in_changes_between_members_as_percent_of_their_mean_size": 3.9}, "RPBE against r²SCAN": {"on_each_member's_sign": {"agree": 3, "disagree": 0}, "on_each_pair's_order": {"agree": 3, "disagree": 0}, "mean_difference": -0.357, "mean_absolute_difference_as_percent_of_the_mean_size": 8.5, "mean_absolute_difference_in_changes_between_members_as_percent_of_their_mean_size": 9.8}}}, {"quantity": "the activation energy for carrying Si through the bulk, in the direction where it's least, in eV", "methods_and_checks": ["Plane-wave DFT, on the structures of each member's meta-GGA, which began from a learned potential's search. PBEsol and RPBE are single points. An activation energy is the slope of the net transport's Arrhenius plot at 300 °C, with dilute defects in equilibrium, and includes their formation. In a compound a tracer's can be lower. This method missed its lab check. The main method differed from the measured values of 12 energies of vacancies' formation and migration by 12% on average; 5 elements' activation energies of self-diffusion by 3% on average; 5 elements' diffusion coefficients at high temperatures by a factor of 6.9 on average (all too low); 7 tracers' activation energies in compounds by 27% on average (5 too high); and 4 tracers' diffusion coefficients in compounds by a factor of 110 on average (all too low). Those are in Al, Co, Cu, Mo, MoSi2, Ni2Si, Ni3Al, NiAl, TiAl and W, and we found no firm value for Ru, Rh or Ir. Only the compounds' tracers were outside our limits. Compounds were taken as exactly stoichiometric, though a slight excess of one element can move their energies by more than these misses."], "members": [{"member": "0.2 at.% more Si", "note": "For the Si antisite with a vacancy: The potential's search left paths untried or unsettled that might be lower. This crystal has few states at its Fermi level, so its defects' energies settle slowly with the cell. ", "r²SCAN": 4.15, "PBEsol": 4.13, "RPBE": 3.69}, {"member": "stoichiometric", "note": "For the Mo antisite with a vacancy: The potential's search left paths untried or unsettled that might be lower along c. The search found other magnetic states, lower by up to 0.16 eV in r²SCAN. Their energies are used, but their structures weren't relaxed again. r²SCAN tends to overstate metals' magnetism. For the divacancy: The potential's search left paths untried or unsettled that might be lower. The search found other magnetic states, lower by up to 0.14 eV in r²SCAN. Their energies are used, but their structures weren't relaxed again. r²SCAN tends to overstate metals' magnetism. One of its main hops, in some method, has a prefactor that is about a hundredfold or more from our hops' median. We haven't tested whether the harmonic approximation holds there, so what it carries may be far off. This crystal has few states at its Fermi level, so its defects' energies settle slowly with the cell. ", "r²SCAN": 2.96, "PBEsol": 2.95, "RPBE": 2.64}, {"member": "0.2 at.% more Mo", "note": "For the Mo antisite with a vacancy: The potential's search left paths untried or unsettled that might be lower along c. The search found other magnetic states, lower by up to 0.16 eV in r²SCAN. Their energies are used, but their structures weren't relaxed again. r²SCAN tends to overstate metals' magnetism. This crystal has few states at its Fermi level, so its defects' energies settle slowly with the cell. ", "r²SCAN": 1.37, "PBEsol": 1.3, "RPBE": 1.31}], "agreement": {"margin": 0.05, "all methods": {"on_each_member's_sign": {"agree": 3, "disagree": 0}, "on_each_pair's_order": {"agree": 3, "disagree": 0}}, "PBEsol against r²SCAN": {"on_each_member's_sign": {"agree": 3, "disagree": 0}, "on_each_pair's_order": {"agree": 3, "disagree": 0}, "mean_difference": -0.0333, "mean_absolute_difference_as_percent_of_the_mean_size": 1.2, "mean_absolute_difference_in_changes_between_members_as_percent_of_their_mean_size": 2.2}, "RPBE against r²SCAN": {"on_each_member's_sign": {"agree": 3, "disagree": 0}, "on_each_pair's_order": {"agree": 3, "disagree": 0}, "mean_difference": -0.28, "mean_absolute_difference_as_percent_of_the_mean_size": 9.9, "mean_absolute_difference_in_changes_between_members_as_percent_of_their_mean_size": 14.4}}}, {"quantity": "the activation energy for carrying whole formula units through the bulk, in the direction where it's least, in eV", "methods_and_checks": ["Plane-wave DFT, on the structures of each member's meta-GGA, which began from a learned potential's search. PBEsol and RPBE are single points. An activation energy is the slope of the net transport's Arrhenius plot at 300 °C, with dilute defects in equilibrium, and includes their formation. In a compound a tracer's can be lower. This method missed its lab check. The main method differed from the measured values of 12 energies of vacancies' formation and migration by 12% on average; 5 elements' activation energies of self-diffusion by 3% on average; 5 elements' diffusion coefficients at high temperatures by a factor of 6.9 on average (all too low); 7 tracers' activation energies in compounds by 27% on average (5 too high); and 4 tracers' diffusion coefficients in compounds by a factor of 110 on average (all too low). Those are in Al, Co, Cu, Mo, MoSi2, Ni2Si, Ni3Al, NiAl, TiAl and W, and we found no firm value for Ru, Rh or Ir. Only the compounds' tracers were outside our limits. Compounds were taken as exactly stoichiometric, though a slight excess of one element can move their energies by more than these misses."], "members": [{"member": "0.2 at.% more Si", "note": "For the Si antisite with a vacancy: The potential's search left paths untried or unsettled that might be lower. This crystal has few states at its Fermi level, so its defects' energies settle slowly with the cell. ", "r²SCAN": 4.4, "PBEsol": 4.17, "RPBE": 4.07}, {"member": "stoichiometric", "note": "For the Mo antisite with a vacancy: The potential's search left paths untried or unsettled that might be lower along c. The search found other magnetic states, lower by up to 0.16 eV in r²SCAN. Their energies are used, but their structures weren't relaxed again. r²SCAN tends to overstate metals' magnetism. For the divacancy: The potential's search left paths untried or unsettled that might be lower. The search found other magnetic states, lower by up to 0.14 eV in r²SCAN. Their energies are used, but their structures weren't relaxed again. r²SCAN tends to overstate metals' magnetism. One of its main hops, in some method, has a prefactor that is about a hundredfold or more from our hops' median. We haven't tested whether the harmonic approximation holds there, so what it carries may be far off. This crystal has few states at its Fermi level, so its defects' energies settle slowly with the cell. ", "r²SCAN": 6.97, "PBEsol": 6.73, "RPBE": 6.32}, {"member": "0.2 at.% more Mo", "note": "For the Mo antisite with a vacancy: The potential's search left paths untried or unsettled that might be lower along c. The search found other magnetic states, lower by up to 0.16 eV in r²SCAN. Their energies are used, but their structures weren't relaxed again. r²SCAN tends to overstate metals' magnetism. This crystal has few states at its Fermi level, so its defects' energies settle slowly with the cell. ", "r²SCAN": 1.5, "PBEsol": 1.56, "RPBE": 1.27}], "agreement": {"margin": 0.05, "all methods": {"on_each_member's_sign": {"agree": 3, "disagree": 0}, "on_each_pair's_order": {"agree": 3, "disagree": 0}}, "PBEsol against r²SCAN": {"on_each_member's_sign": {"agree": 3, "disagree": 0}, "on_each_pair's_order": {"agree": 3, "disagree": 0}, "mean_difference": -0.137, "mean_absolute_difference_as_percent_of_the_mean_size": 4.1, "mean_absolute_difference_in_changes_between_members_as_percent_of_their_mean_size": 5.5}, "RPBE against r²SCAN": {"on_each_member's_sign": {"agree": 3, "disagree": 0}, "on_each_pair's_order": {"agree": 3, "disagree": 0}, "mean_difference": -0.403, "mean_absolute_difference_as_percent_of_the_mean_size": 9.4, "mean_absolute_difference_in_changes_between_members_as_percent_of_their_mean_size": 7.7}}}]}